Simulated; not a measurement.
{"formula": "RaPb5S6", "space_group": "C2/m", "property": "band gap", "method": {"name": "HSE06, without phonons or spin–orbit coupling, but for the values that name the coupling", "program": "dft", "known_error": "In our tests on 56 compounds of Tl, Pb or Bi, HSE06 without spin–orbit coupling missed the measured gap by 0.5 eV on average, and was usually too wide."}, "notes": ["The change that spin–orbit coupling makes to the gap is from HSE06 made self-consistent with it.", "In our tests on 16 gaps under 4 eV, HSE06 with the coupling was 0.2 eV narrower than measured on average, and it can be 1 eV narrower in an ionic crystal.", "Coordinates of k are in the reciprocal axes of the conventional cell.", "The remaining notes are on the crystal's structure and ground state.", "Nearly all the compounds of Ra from which the hull is built are copies of like elements' compounds, so a missing competing phase is likelier than usual."], "values": {"band_gap_eV": 1.62, "gap_type": "direct", "valence_top_at": "zone-boundary point k = (0, 1, 0)", "conduction_bottom_at": "zone-boundary point k = (0, 1, 0)", "least_direct_gap_eV": 1.62, "band_gap_with_spin_orbit_eV": 1.13, "least_direct_gap_with_spin_orbit_eV": 1.13}, "structure": {"cell": {"a": 7.478, "b": 12.787, "c": 7.388, "beta": 109.19}, "sites": [["Ra", "2a", 0, 0, 0], ["Pb", "2d", 0, 0.5, 0.5], ["Pb", "4g", 0, 0.3372, 0], ["Pb", "4h", 0, 0.1703, 0.5], ["S", "4i", 0.2711, 0, 0.7538], ["S", "8j", 0.2369, 0.3262, 0.7387]], "relaxed_in": "r²SCAN+rVV10", "starting_structure": "a guess, made by putting other elements into another crystal's structure, with its cell estimated from like compounds, by learned potentials and a fit to DFT's volumes"}, "ground_state": {"method": "r²SCAN+rVV10", "program": "dft", "energy_above_hull_meV_per_atom": 13, "band_gap_eV": 1.34, "band_gap_with_spin_orbit_eV": 0.87, "magnetic_order": "none"}, "run_times": {"this_property": ["HSE06 single point with band energies (12 atoms, 60 k-points, bands at 6 k-points): 34 s on 32 vCPUs (Intel Xeon).", "HSE06 single point with band energies (12 atoms, 18 k-points, bands at 1 k-point): 7 s on 16 vCPUs (AMD EPYC).", "HSE06+SOC single point with band energies (12 atoms, 18 k-points, bands at 1 k-point): 8.2 min on 32 vCPUs (Intel Xeon).", "Together these used 4.7 vCPU-hours."]}}